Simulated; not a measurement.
{"material": "P4/nmm SnO(001) on Pbam Bi₂Al₄O₉(010)", "family": "junctions of semiconductors and insulators", "design": {"substrate": "Bi2Al4O9", "film": "SnO", "fit": 1}, "method": "One abrupt interface between two stoichiometric slabs in vacuum, at 0 K, with the film strained to the substrate. Indices are on the axes of each space group's standard setting. Each crystal was relaxed beforehand in r²SCAN+rVV10 in VASP. The learned potential PET-MAD ranked its faces and endings, and with D3 chose the arrangement, and but for magnetic metals and some other magnets set the film's thinning and inner displacements and each slab's far face, which DFT holds as they are. r²SCAN+rVV10 in our DFT code (PAW, 480 eV, dipole correction) relaxed up to 6 Å on each side of the interface, and the same atoms of each slab alone, for up to three pairs of endings. The values are those of the pair with the highest work of separation less the cost of its two cuts, which is the potential's less what the bare slabs gain in DFT. Band edges are those of the unstrained bulk crystals in HSE06, plus any spin–orbit shift from r²SCAN in VASP, lined up by the atoms' potentials in each slab's middle, and followed to the interface along any field there.", "check_against_measurements": {"summary": "The valence offsets were compared with published measurements on 103 pairs, whatever face was measured, and the conduction offsets on 40, many of them derived from measured gaps. They were 0.91 and 0.93 eV off (root mean square). Half of the valence offsets were within 0.38 eV, but 19 missed by over 1 eV, and the worst by 3.9 eV. Sorted afterwards, those with a face that is said to be made neutral by a partly filled plane, or with a warning of a field, did no better than predicting no change, and those with a gap of over 6 eV were about 1.2 eV off. The work and the dipole are unchecked. About a fifth of the library was added after this comparison: most of its magnets, ordered alloys and semimetals, every crystal of over 24 atoms, and those with Pr, Nd or a noble gas.", "properties": {"valence offset": {"bar": "missed, with a mean error in a change of 0.92 eV, against a bar of 0.35 and 1.76 for predicting no change", "least_change_taken_as_resolved": "0.95 eV"}, "conduction offset": {"bar": "missed, with a mean error in a change of 0.70 eV, against a bar of 0.35 and 1.42 for predicting no change", "least_change_taken_as_resolved": "0.95 eV"}}}, "warnings": ["Only those faces of Bi₂Al₄O₉ that have small cells were tried, so it may have one of lower energy.", "Nothing tests how far the two crystals would react in time, or whether this interface could be grown. Other faces, endings or oxygen contents can give very different values."], "caution": "Some of these results are doubtful; see the notes after them.", "substrate": {"formula": "Bi2Al4O9", "space_group": "Pbam", "lattice_lengths_A": [7.695, 8.102, 5.677], "face": "(010)", "cells_in_the_ending": 1, "outer_planes_before_relaxing": "Bi, O₂ at 0.3 Å, Al at 1.4 Å, O₂ at 2.1 Å", "on_the_relaxed_bare_face": "each element's outermost atom lies at a depth of 0.0 Å for Bi, 0.3 Å for O and 1.5 Å for Al", "hse06_gap_eV": 3.86, "r2scan_rvv10_gap_without_spin_orbit_coupling_eV": 3.17, "spin_orbit_coupling_included": true, "bare_ionisation_energy_eV": 6.43, "bare_electron_affinity_eV": 2.57}, "film": {"formula": "SnO", "space_group": "P4/nmm", "lattice_lengths_A": [3.797, 3.797, 4.771], "face": "(001)", "cells_in_the_ending": 1, "outer_planes_before_relaxing": "Sn, O₂ at 1.2 Å, Sn at 2.3 Å", "on_the_relaxed_bare_face": "each element's outermost atom lies at a depth of 0.0 Å for Sn and 1.1 Å for O", "note": "The lattice lengths are the unstrained crystal's, and the bare levels the strained film's.", "hse06_gap_eV": 0.24, "r2scan_rvv10_gap_without_spin_orbit_coupling_eV": -0.01, "spin_orbit_coupling_included": true, "bare_ionisation_energy_eV": 4.33, "bare_electron_affinity_eV": 4.09}, "fit": "6 cells of SnO(001) on 2 of Bi₂Al₄O₉(010), with [100] along [100], in 87.4 Å² and 270 atoms; the film is strained by +1.3% and −0.3% in the plane and +0.3% along its normal", "values": {"valence_offset_eV": 2.07, "conduction_offset_eV": -1.54, "work_of_separation_J_per_m2": 0.16, "shortest_distance_across_A": 3.58, "interface_dipole_eV": -0.03, "alignment": "straddling (type I), with the lower conduction edge in SnO and the higher valence edge in SnO"}, "standard_errors": {}, "definitions": {"valence_offset_eV": "The film's valence edge less the substrate's.", "conduction_offset_eV": "The film's conduction edge less the substrate's.", "work_of_separation_J_per_m2": "The energy to part the interface into two relaxed slabs, with the film still strained.", "shortest_distance_across_A": "The shortest distance between an atom of the substrate and one of the film.", "interface_dipole_eV": "How far joining raises the film's levels against the substrate's, from where a common vacuum level puts them."}, "search": ["the learned potential PET-MAD, with D3's dispersion, relaxed 32 placings, and has a work of separation of 0.16 J/m² for this one", "Bi₂Al₄O₉ ends, before relaxing and in one cell of its face, in Bi, O₂ at 0.3 Å, Al at 1.4 Å, O₂ at 2.1 Å", "SnO ends, before relaxing and in one cell of its face, in Sn, O₂ at 1.2 Å, Sn at 2.3 Å"], "other_endings": [], "bonding": "shortest distance across 3.58 Å (Sn–O, the film's atom first); contacts within 1.17 times their covalent radii and 0.7 Å of both atoms' shortest: none", "structure": {"cell_A": [[0.0, 7.695, 0.0], [-11.353, 0.0, 0.0], [0.0, 0.0, 60.48]], "symbols": "Bi O O Al O O Al Al O O O Al Bi O O O O Bi Al O O Al Al O O O Al Bi O O O O Bi Al O O Al Al O O O Al Bi O O O O Bi Al O O Al Al O O O Al Bi O O O O Bi Al O O Al Al O O O Al O O Bi Bi O O Al O O Al Al O O O Al Bi O O O O Bi Al O O Al Al O O O Al Bi O O O O Bi Al O O Al Al O O O Al Bi O O O O Bi Al O O Al Al O O O Al Bi O O O O Bi Al O O Al Al O O O Al O O Bi Sn O O Sn Sn O O Sn Sn O O Sn Sn O O Sn Sn O O Sn Sn O O Sn Sn O O Sn Sn O O Sn Sn O O Sn Sn O O Sn Sn O O Sn Sn O O Sn Sn O O Sn Sn O O Sn Sn O O Sn Sn O O Sn Sn O O Sn Sn O O Sn Sn O O Sn Sn O O Sn Sn O O Sn Sn O O Sn Sn O O Sn Sn O O Sn Sn O O Sn Sn O O Sn Sn O O Sn Sn O O Sn Sn O O Sn Sn O O Sn", "substrate_atoms": 150, "positions_from_the_learned_potential_A": [[-5.78, 1.95, 7.16], [-4.01, 2.85, 7.4], [-1.24, 3.17, 8.33], [-2.86, 2.62, 8.69], [-2.79, 0.83, 8.98], [-5.61, 0.73, 8.91], [-1.41, 7.64, 9.85], [-4.19, 7.62, 9.84], [-3.33, 3.44, 10.16], [-5.65, 6.53, 10.3], [-2.81, 6.43, 10.22], [-2.91, 4.88, 11.06], [-5.55, 2.69, 11.04], [-4.23, 0.92, 11.4], [-1.41, 0.93, 11.39], [-1.45, 4.78, 12.09], [-4.29, 4.86, 12.18], [-5.74, 6.42, 12.44], [-2.81, 1.15, 12.47], [-2.85, 2.78, 13.1], [-5.68, 2.75, 13.23], [-4.2, 3.85, 13.79], [-1.48, 3.85, 13.79], [-2.84, 0.0, 13.79], [-5.68, 4.95, 14.34], [-2.84, 4.91, 14.49], [-2.84, 6.55, 15.1], [-5.68, 1.28, 15.12], [-4.26, 2.87, 15.46], [-1.42, 2.87, 15.46], [-1.42, 6.72, 16.17], [-4.26, 6.72, 16.17], [-5.68, 5.13, 16.5], [-2.84, 2.7, 16.52], [-2.84, 1.06, 17.13], [-5.68, 1.1, 17.28], [-1.48, 0.0, 17.84], [-4.2, 0.0, 17.84], [-2.84, 3.85, 17.84], [-5.68, 6.59, 18.39], [-2.84, 6.64, 18.54], [-2.84, 4.99, 19.15], [-5.68, 2.56, 19.17], [-4.26, 0.97, 19.51], [-1.42, 0.97, 19.51], [-1.42, 4.82, 20.22], [-4.26, 4.82, 20.22], [-5.68, 6.41, 20.55], [-2.84, 1.14, 20.57], [-2.84, 2.79, 21.18], [-5.68, 2.75, 21.33], [-4.2, 3.85, 21.89], [-1.48, 3.85, 21.89], [-2.84, 0.0, 21.89], [-5.7, 4.94, 22.48], [-2.84, 4.91, 22.58], [-2.87, 6.54, 23.2], [-5.62, 1.28, 23.23], [-4.23, 2.91, 23.6], [-1.39, 2.84, 23.5], [-1.45, 6.76, 24.29], [-4.27, 6.75, 24.29], [-5.81, 5.0, 24.65], [-2.77, 2.82, 24.62], [-2.87, 1.26, 25.46], [-5.71, 1.16, 25.38], [-1.49, 0.07, 25.84], [-4.26, 0.05, 25.82], [-2.36, 4.25, 25.54], [-5.75, 6.93, 26.74], [-2.89, 6.87, 26.71], [-2.81, 5.08, 27.01], [-1.66, 4.86, 28.3], [-4.42, 4.53, 27.39], [-5.59, 5.75, 28.52], [-0.1, 1.95, 7.16], [-9.68, 2.85, 7.4], [-6.92, 3.17, 8.33], [-8.54, 2.62, 8.69], [-8.47, 0.83, 8.98], [-11.28, 0.73, 8.91], [-7.09, 7.64, 9.85], [-9.86, 7.62, 9.84], [-9.0, 3.44, 10.16], [-11.33, 6.53, 10.3], [-8.49, 6.43, 10.22], [-8.59, 4.88, 11.06], [-11.23, 2.69, 11.04], [-9.91, 0.92, 11.4], [-7.08, 0.93, 11.39], [-7.12, 4.78, 12.09], [-9.97, 4.86, 12.18], [-0.06, 6.42, 12.44], [-8.49, 1.15, 12.47], [-8.52, 2.78, 13.1], [0.0, 2.75, 13.23], [-9.88, 3.85, 13.79], [-7.15, 3.85, 13.79], [-8.51, 0.0, 13.79], [0.0, 4.95, 14.34], [-8.51, 4.91, 14.49], [-8.51, 6.55, 15.1], [0.0, 1.28, 15.12], [-9.93, 2.87, 15.46], [-7.1, 2.87, 15.46], [-7.1, 6.72, 16.17], [-9.93, 6.72, 16.17], [0.0, 5.13, 16.5], [-8.51, 2.7, 16.52], [-8.51, 1.06, 17.13], [0.0, 1.1, 17.28], [-7.15, 0.0, 17.84], [-9.88, 0.0, 17.84], [-8.51, 3.85, 17.84], [0.0, 6.59, 18.39], [-8.51, 6.64, 18.54], [-8.51, 4.99, 19.15], [0.0, 2.56, 19.17], [-9.93, 0.97, 19.51], [-7.1, 0.97, 19.51], [-7.1, 4.82, 20.22], [-9.93, 4.82, 20.22], [0.0, 6.41, 20.55], [-8.51, 1.14, 20.57], [-8.51, 2.79, 21.18], [0.0, 2.75, 21.33], [-9.88, 3.85, 21.89], [-7.15, 3.85, 21.89], [-8.51, 0.0, 21.89], [-0.02, 4.94, 22.48], [-8.51, 4.91, 22.58], [-8.55, 6.54, 23.2], [-11.3, 1.28, 23.23], [-9.91, 2.9, 23.59], [-7.07, 2.83, 23.5], [-7.13, 6.76, 24.28], [-9.94, 6.75, 24.29], [-0.13, 5.0, 24.65], [-8.45, 2.8, 24.61], [-8.54, 1.25, 25.46], [-0.03, 1.15, 25.38], [-7.17, 0.07, 25.83], [-9.94, 0.05, 25.82], [-8.04, 4.24, 25.51], [-0.07, 6.93, 26.74], [-8.57, 6.85, 26.71], [-8.49, 5.06, 26.99], [-7.34, 4.79, 28.26], [-10.11, 4.5, 27.37], [-11.22, 5.75, 28.52], [-6.36, 2.05, 53.32], [-8.25, 2.05, 52.15], [-6.36, 3.97, 52.18], [-8.25, 3.97, 51.02], [-6.35, 2.04, 48.42], [-8.25, 2.04, 47.26], [-6.35, 3.97, 47.29], [-8.25, 3.97, 46.12], [-6.35, 2.04, 43.63], [-8.25, 2.04, 42.47], [-6.35, 3.97, 42.5], [-8.25, 3.97, 41.34], [-6.35, 2.04, 38.85], [-8.25, 2.04, 37.69], [-6.35, 3.97, 37.72], [-8.25, 3.97, 36.56], [-6.38, 2.05, 33.94], [-8.26, 2.02, 32.77], [-6.37, 3.97, 32.8], [-8.27, 3.97, 31.61], [-2.57, 2.05, 53.32], [-4.47, 2.05, 52.15], [-2.57, 3.97, 52.18], [-4.47, 3.97, 51.02], [-2.57, 2.04, 48.42], [-4.46, 2.04, 47.26], [-2.57, 3.97, 47.29], [-4.46, 3.97, 46.12], [-2.57, 2.04, 43.63], [-4.46, 2.04, 42.47], [-2.57, 3.97, 42.5], [-4.46, 3.97, 41.34], [-2.57, 2.04, 38.85], [-4.46, 2.04, 37.69], [-2.57, 3.97, 37.72], [-4.46, 3.97, 36.56], [-2.58, 2.06, 33.99], [-4.46, 2.06, 32.82], [-2.57, 3.96, 32.81], [-4.46, 3.95, 31.66], [-10.14, 2.05, 53.32], [-0.68, 2.05, 52.15], [-10.14, 3.97, 52.18], [-0.68, 3.97, 51.02], [-10.14, 2.04, 48.42], [-0.68, 2.04, 47.26], [-10.14, 3.97, 47.29], [-0.68, 3.97, 46.12], [-10.14, 2.04, 43.63], [-0.68, 2.04, 42.47], [-10.14, 3.97, 42.5], [-0.68, 3.97, 41.34], [-10.14, 2.04, 38.85], [-0.68, 2.04, 37.69], [-10.14, 3.97, 37.72], [-0.68, 3.97, 36.56], [-10.12, 2.04, 33.96], [-0.69, 2.05, 32.84], [-10.14, 3.97, 32.86], [-0.67, 3.95, 31.67], [-6.36, 5.89, 53.32], [-8.25, 5.89, 52.15], [-6.36, 0.12, 52.18], [-8.25, 0.12, 51.02], [-6.35, 5.89, 48.42], [-8.25, 5.89, 47.26], [-6.35, 0.12, 47.29], [-8.25, 0.12, 46.12], [-6.35, 5.89, 43.63], [-8.25, 5.89, 42.47], [-6.35, 0.12, 42.5], [-8.25, 0.12, 41.34], [-6.35, 5.89, 38.85], [-8.25, 5.89, 37.69], [-6.35, 0.12, 37.72], [-8.25, 0.12, 36.56], [-6.36, 5.89, 33.92], [-8.25, 5.91, 32.76], [-6.35, 0.13, 32.79], [-8.26, 0.12, 31.62], [-2.57, 5.89, 53.32], [-4.47, 5.89, 52.15], [-2.57, 0.12, 52.18], [-4.47, 0.12, 51.02], [-2.57, 5.89, 48.42], [-4.46, 5.89, 47.26], [-2.57, 0.12, 47.29], [-4.46, 0.12, 46.12], [-2.57, 5.89, 43.63], [-4.46, 5.89, 42.47], [-2.57, 0.12, 42.5], [-4.46, 0.12, 41.34], [-2.57, 5.89, 38.85], [-4.46, 5.89, 37.69], [-2.57, 0.12, 37.72], [-4.46, 0.12, 36.56], [-2.57, 5.88, 33.96], [-4.45, 5.89, 32.77], [-2.58, 0.13, 32.88], [-4.44, 0.14, 31.67], [-10.14, 5.89, 53.32], [-0.68, 5.89, 52.15], [-10.14, 0.12, 52.18], [-0.68, 0.12, 51.02], [-10.14, 5.89, 48.42], [-0.68, 5.89, 47.26], [-10.14, 0.12, 47.29], [-0.68, 0.12, 46.12], [-10.14, 5.89, 43.63], [-0.68, 5.89, 42.47], [-10.14, 0.12, 42.5], [-0.68, 0.12, 41.34], [-10.14, 5.89, 38.85], [-0.68, 5.89, 37.69], [-10.14, 0.12, 37.72], [-0.68, 0.12, 36.56], [-10.13, 5.9, 33.94], [-0.69, 5.9, 32.79], [-10.16, 0.12, 32.79], [-0.71, 0.14, 31.68]], "relaxed_positions_A": [[-5.78, 1.95, 7.16], [-4.01, 2.85, 7.4], [-1.24, 3.17, 8.33], [-2.86, 2.62, 8.69], [-2.79, 0.83, 8.98], [-5.61, 0.73, 8.91], [-1.41, 7.64, 9.85], [-4.19, 7.62, 9.84], [-3.33, 3.44, 10.16], [-5.65, 6.53, 10.3], [-2.81, 6.43, 10.22], [-2.91, 4.88, 11.06], [-5.55, 2.69, 11.04], [-4.23, 0.92, 11.4], [-1.41, 0.93, 11.39], [-1.45, 4.78, 12.09], [-4.29, 4.86, 12.18], [-5.74, 6.42, 12.44], [-2.81, 1.15, 12.47], [-2.85, 2.78, 13.1], [-5.68, 2.75, 13.23], [-4.2, 3.85, 13.79], [-1.48, 3.85, 13.79], [-2.84, 0.0, 13.79], [-5.68, 4.95, 14.34], [-2.84, 4.91, 14.49], [-2.84, 6.55, 15.1], [-5.68, 1.28, 15.12], [-4.26, 2.87, 15.46], [-1.42, 2.87, 15.46], [-1.42, 6.72, 16.17], [-4.26, 6.72, 16.17], [-5.68, 5.13, 16.5], [-2.84, 2.7, 16.52], [-2.84, 1.06, 17.13], [-5.68, 1.1, 17.28], [-1.48, 0.0, 17.84], [-4.2, 0.0, 17.84], [-2.84, 3.85, 17.84], [-5.68, 6.59, 18.39], [-2.84, 6.64, 18.54], [-2.84, 4.99, 19.15], [-5.68, 2.56, 19.17], [-4.26, 0.97, 19.51], [-1.42, 0.97, 19.51], [-1.42, 4.82, 20.22], [-4.26, 4.82, 20.22], [-5.68, 6.41, 20.55], [-2.84, 1.14, 20.57], [-2.84, 2.79, 21.18], [-5.68, 2.75, 21.33], [-4.2, 3.85, 21.89], [-1.48, 3.85, 21.89], [-2.84, 0.0, 21.89], [-5.7, 4.94, 22.49], [-2.84, 4.91, 22.58], [-2.87, 6.54, 23.21], [-5.61, 1.28, 23.24], [-4.23, 2.91, 23.59], [-1.39, 2.83, 23.51], [-1.45, 6.77, 24.29], [-4.27, 6.76, 24.29], [-5.8, 5.02, 24.65], [-2.77, 2.82, 24.63], [-2.87, 1.26, 25.46], [-5.7, 1.16, 25.39], [-1.49, 0.07, 25.85], [-4.27, 0.05, 25.83], [-2.36, 4.25, 25.54], [-5.75, 6.92, 26.73], [-2.89, 6.87, 26.72], [-2.82, 5.08, 27.02], [-1.67, 4.85, 28.3], [-4.43, 4.53, 27.4], [-5.6, 5.75, 28.52], [-0.1, 1.95, 7.16], [-9.68, 2.85, 7.4], [-6.92, 3.17, 8.33], [-8.54, 2.62, 8.69], [-8.47, 0.83, 8.98], [-11.28, 0.73, 8.91], [-7.09, 7.64, 9.85], [-9.86, 7.62, 9.84], [-9.0, 3.44, 10.16], [-11.33, 6.53, 10.3], [-8.49, 6.43, 10.22], [-8.59, 4.88, 11.06], [-11.23, 2.69, 11.04], [-9.91, 0.92, 11.4], [-7.08, 0.93, 11.39], [-7.12, 4.78, 12.09], [-9.97, 4.86, 12.18], [-0.06, 6.42, 12.44], [-8.49, 1.15, 12.47], [-8.52, 2.78, 13.1], [0.0, 2.75, 13.23], [-9.88, 3.85, 13.79], [-7.15, 3.85, 13.79], [-8.51, 0.0, 13.79], [0.0, 4.95, 14.34], [-8.51, 4.91, 14.49], [-8.51, 6.55, 15.1], [0.0, 1.28, 15.12], [-9.93, 2.87, 15.46], [-7.1, 2.87, 15.46], [-7.1, 6.72, 16.17], [-9.93, 6.72, 16.17], [0.0, 5.13, 16.5], [-8.51, 2.7, 16.52], [-8.51, 1.06, 17.13], [0.0, 1.1, 17.28], [-7.15, 0.0, 17.84], [-9.88, 0.0, 17.84], [-8.51, 3.85, 17.84], [0.0, 6.59, 18.39], [-8.51, 6.64, 18.54], [-8.51, 4.99, 19.15], [0.0, 2.56, 19.17], [-9.93, 0.97, 19.51], [-7.1, 0.97, 19.51], [-7.1, 4.82, 20.22], [-9.93, 4.82, 20.22], [0.0, 6.41, 20.55], [-8.51, 1.14, 20.57], [-8.51, 2.79, 21.18], [0.0, 2.75, 21.33], [-9.88, 3.85, 21.89], [-7.15, 3.85, 21.89], [-8.51, 0.0, 21.89], [-0.02, 4.94, 22.49], [-8.51, 4.91, 22.58], [-8.55, 6.54, 23.2], [-11.3, 1.28, 23.24], [-9.91, 2.9, 23.59], [-7.07, 2.82, 23.5], [-7.13, 6.77, 24.28], [-9.95, 6.76, 24.29], [-0.13, 5.01, 24.65], [-8.45, 2.81, 24.61], [-8.54, 1.26, 25.47], [-0.03, 1.16, 25.39], [-7.17, 0.07, 25.84], [-9.94, 0.05, 25.83], [-8.03, 4.25, 25.5], [-0.07, 6.92, 26.74], [-8.57, 6.85, 26.71], [-8.5, 5.06, 26.98], [-7.35, 4.79, 28.26], [-10.12, 4.49, 27.34], [-11.22, 5.74, 28.52], [-6.36, 2.06, 53.18], [-8.26, 2.06, 52.01], [-6.36, 3.98, 52.04], [-8.26, 3.98, 50.88], [-6.36, 2.05, 48.28], [-8.25, 2.05, 47.12], [-6.36, 3.98, 47.14], [-8.25, 3.98, 45.98], [-6.36, 2.05, 43.49], [-8.25, 2.05, 42.33], [-6.36, 3.98, 42.36], [-8.25, 3.98, 41.2], [-6.36, 2.05, 38.71], [-8.25, 2.05, 37.55], [-6.36, 3.98, 37.58], [-8.25, 3.98, 36.42], [-6.37, 2.06, 33.94], [-8.25, 2.03, 32.77], [-6.37, 3.98, 32.8], [-8.27, 3.97, 31.63], [-2.58, 2.06, 53.18], [-4.47, 2.06, 52.01], [-2.58, 3.98, 52.04], [-4.47, 3.98, 50.88], [-2.58, 2.05, 48.28], [-4.47, 2.05, 47.12], [-2.57, 3.98, 47.14], [-4.47, 3.98, 45.98], [-2.58, 2.05, 43.49], [-4.47, 2.05, 42.33], [-2.57, 3.98, 42.36], [-4.47, 3.98, 41.2], [-2.58, 2.05, 38.71], [-4.47, 2.05, 37.55], [-2.57, 3.98, 37.58], [-4.47, 3.98, 36.42], [-2.58, 2.07, 33.98], [-4.46, 2.07, 32.8], [-2.57, 3.97, 32.81], [-4.46, 3.97, 31.66], [-10.15, 2.06, 53.18], [-0.69, 2.06, 52.01], [-10.15, 3.98, 52.04], [-0.69, 3.98, 50.88], [-10.14, 2.05, 48.28], [-0.68, 2.05, 47.12], [-10.14, 3.98, 47.14], [-0.68, 3.98, 45.98], [-10.14, 2.05, 43.49], [-0.68, 2.05, 42.33], [-10.14, 3.98, 42.36], [-0.68, 3.98, 41.2], [-10.14, 2.05, 38.71], [-0.68, 2.05, 37.55], [-10.14, 3.98, 37.58], [-0.68, 3.98, 36.42], [-10.13, 2.04, 33.96], [-0.68, 2.05, 32.83], [-10.14, 3.97, 32.86], [-0.67, 3.96, 31.68], [-6.36, 5.9, 53.18], [-8.26, 5.91, 52.01], [-6.36, 0.13, 52.04], [-8.26, 0.13, 50.88], [-6.36, 5.9, 48.28], [-8.25, 5.9, 47.12], [-6.36, 0.13, 47.14], [-8.25, 0.13, 45.98], [-6.36, 5.9, 43.49], [-8.25, 5.9, 42.33], [-6.36, 0.13, 42.36], [-8.25, 0.13, 41.2], [-6.36, 5.9, 38.71], [-8.25, 5.9, 37.55], [-6.36, 0.13, 37.58], [-8.25, 0.13, 36.42], [-6.36, 5.9, 33.93], [-8.25, 5.92, 32.77], [-6.35, 0.13, 32.79], [-8.25, 0.13, 31.63], [-2.58, 5.9, 53.18], [-4.47, 5.91, 52.01], [-2.58, 0.13, 52.04], [-4.47, 0.13, 50.88], [-2.58, 5.9, 48.28], [-4.47, 5.9, 47.12], [-2.57, 0.13, 47.14], [-4.47, 0.13, 45.98], [-2.58, 5.9, 43.49], [-4.47, 5.9, 42.33], [-2.57, 0.13, 42.36], [-4.47, 0.13, 41.2], [-2.58, 5.9, 38.71], [-4.47, 5.9, 37.55], [-2.57, 0.13, 37.58], [-4.47, 0.13, 36.42], [-2.58, 5.89, 33.95], [-4.46, 5.9, 32.77], [-2.58, 0.14, 32.87], [-4.44, 0.15, 31.67], [-10.15, 5.9, 53.18], [-0.69, 5.91, 52.01], [-10.15, 0.13, 52.04], [-0.69, 0.13, 50.88], [-10.14, 5.9, 48.28], [-0.68, 5.9, 47.12], [-10.14, 0.13, 47.14], [-0.68, 0.13, 45.98], [-10.14, 5.9, 43.49], [-0.68, 5.9, 42.33], [-10.14, 0.13, 42.36], [-0.68, 0.13, 41.2], [-10.14, 5.9, 38.71], [-0.68, 5.9, 37.55], [-10.14, 0.13, 37.58], [-0.68, 0.13, 36.42], [-10.14, 5.91, 33.95], [-0.69, 5.91, 32.79], [-10.15, 0.13, 32.8], [-0.7, 0.15, 31.68]], "largest_force_eV_per_A": 0.07}, "notes_on_the_results": {"warnings": ["r²SCAN all but closes SnO's gap, so its edges are less sure."]}, "run_times": ["structure search with the learned potential PET-MAD and D3 (270 atoms): 1,154 s on 16 vCPUs (AMD EPYC).", "r²SCAN+rVV10 potentials and edges of a bulk crystal in our DFT code, 2 runs (4 to 30 atoms): 7 s each on 16 vCPUs (AMD EPYC, Intel Xeon).", "HSE06 band edges of a bulk crystal in our DFT code (30 atoms): 16 s on 60 vCPUs (AMD EPYC).", "HSE06 band edges of a bulk crystal in our DFT code (4 atoms): 8 s on 16 vCPUs (AMD EPYC).", "r²SCAN+rVV10 relaxation of a slab in our DFT code, 3 runs (120 to 270 atoms): 82 to 606 s each on 16 vCPUs (AMD EPYC).", "r²SCAN+rVV10 single point of a slab in our DFT code (270 atoms): 335 s on 60 vCPUs (Intel Xeon).", "r²SCAN+rVV10 single point of a slab in our DFT code, 2 runs (120 to 150 atoms): 84 to 127 s each on 16 vCPUs (AMD EPYC)."]}